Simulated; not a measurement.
{"formula": "Fe15Ni", "space_group": "Pm-3m", "property": "orbital make-up of the electronic states", "method": {"name": "r²SCAN, with Löwdin's projections of the states", "program": "our DFT code", "known_error": "In our tests on 61 crystals, our DFT code and VASP agreed within 0.05 eV on a centre and 1 point on a share nine times in ten, but another choice of orbitals often changes a share by 10 to 60% of itself, and typically moves a centre by 0.1 eV, or by 0.3 for an early metal's d and 0.7 for a metal's p."}, "notes": ["Our DFT code projects the states on free atoms' orbitals, made orthogonal by Löwdin's method, and our own script averages over energy, so counts and shares are approximate.", "A shell's centre is the mean energy of the middle 80% of its filled states, over all its element's atoms, and its marks are the means around their 10% and 90% points. Its count includes its share of the bonds, so a formally empty shell has one too.", "Energies are from the Fermi level, and states are counted down to −12 eV. A shell may have gaps between its marks, so its centre is a mean and needn't be a level. Weight in a distant band can pull a mark far out, and the centre too.", "Densities of states are of both spins, and are converged to about 5%, except beside narrow peaks and in dips. Those at the Fermi level are averaged over about 0.1 eV, so beside a steep edge they take in its tail.", "The rest of the states lies in shells that aren't named, such as most elements' outer s, or in no orbital, as between the atoms. Most metals' empty p shells aren't projected on, so their neighbours' counts and shares take in part of that weight.", "The remaining notes are on the crystal's structure and ground state.", "r²SCAN can give a metal moments that are too large, or that the real one lacks, and can choose the wrong order."], "values": {"filled_shells": {"Fe 3d": {"electrons_per_atom": 6.8, "centre_eV": -2.38, "lower_mark_eV": -4.5, "upper_mark_eV": -0.7}, "Ni 3d": {"electrons_per_atom": 8.7, "centre_eV": -2.88, "lower_mark_eV": -4.5, "upper_mark_eV": -1.5}}, "states_at_the_fermi_level_per_eV_per_atom": 0.6, "mean_states_per_eV_per_atom_in_ranges_from_the_fermi_level": {"−1.5 to 0 eV": 1.42, "−0.3 to 0 eV": 0.76, "0 to 0.3 eV": 0.44, "0 to 1.5 eV": 0.51}, "shares_at_the_fermi_level_percent": {"Fe 3d": 87, "Ni 3d": 2, "the rest": 11}, "states_at_the_fermi_level_per_eV_per_atom_of_its_element": {"Fe 3d": 0.55, "Ni 3d": 0.21}}, "structure": {"cell": {"a": 5.709}, "sites": [["Fe", "1a", 0, 0, 0], ["Fe", "3c", 0, 0.5, 0.5], ["Fe", "3d", 0.5, 0, 0], ["Fe", "8g", 0.2505, 0.2505, 0.2505], ["Ni", "1b", 0.5, 0.5, 0.5]], "relaxed_in": "r²SCAN", "starting_structure": "a guess, made by putting other elements into another crystal's structure, and relaxing or resizing it with learned potentials"}, "ground_state": {"method": "r²SCAN", "program": "our DFT code", "energy_above_hull_meV_per_atom": 0, "magnetic_order": "ferromagnetic"}, "notes_on_the_results": {"notes": ["Within 1.5 eV of the Fermi level the density of states, per eV and atom and averaged over about 0.1 eV, is highest (1.93) at −1.35 eV. Within 1.5 eV of the Fermi level it is lowest (0.34) at +0.30 eV."]}, "run_times": {"this_property": ["Our DFT code, r²SCAN single point with density of states (16 atoms, 6×6×6 k-mesh, 12×12×12 k-mesh for the density of states, spin-polarised): 43 s on 16 vCPUs (AMD EPYC)."]}}